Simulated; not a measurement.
{"formula": "Zr2Ti3Al", "space_group": "P-62c", "property": "Bader charges", "method": {"name": "r²SCAN, with Bader's analysis of the density", "program": "our DFT code", "known_error": "In our tests on over 100 crystals, our DFT code's and VASP's mean charges of an element differed by 0.01 e in the median, and by about 0.3 e at most, in perchlorates, where our DFT code's match a calculation with all the electrons."}, "notes": ["A Bader charge is not an oxidation state: in a salt it's usually smaller, and in an alloy it also counts how the atoms share the space.", "Our own script averages the atoms' charges, and gives any maximum of the density on a bond between two like atoms of a non-metal or metalloid to those atoms.", "Electrons between the atoms, as in an electride, count as an atom's unless the density has a maximum there."], "values": {"mean_charges_e": {"Zr": 0.52, "Ti": 0.06, "Al": -1.21}, "mean_basin_volumes_Å3": {"Zr": 19.7, "Ti": 17.5, "Al": 22.3}}, "structure": {"cell": {"a": 5.307, "c": 9.366}, "sites": [["Zr", "4f", "1/3", "2/3", 0.0294], ["Ti", "6h", 0.3385, 0.0803, 0.25], ["Al", "2a", 0, 0, 0]], "relaxed_in": "r²SCAN", "starting_structure": "a guess, made by putting other elements into another crystal's structure, and relaxing or resizing it with learned potentials"}, "ground_state": {"method": "r²SCAN", "program": "our DFT code", "energy_above_hull_meV_per_atom": 27, "magnetic_order": "none"}, "run_times": {"this_property": ["Our DFT code, r²SCAN single point with Bader charges (12 atoms, 600 k-points): 52 s on 4 vCPUs (AMD EPYC)."]}}